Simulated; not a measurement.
{"step": "SiH4* + F* → SiH3* + HF*", "face": "HfSi(210)", "method": "r²SCAN+rVV10 single points in two plane-wave PAW programs, our DFT code and VASP 6.6.1 (at 600 eV, mostly on its GW or hard potentials, with real-space projectors and from a rough start in RPBE), on a saddle and the minima on its two sides, as rev-vdW-DF2 made them from a learned potential's path. They share the slab of 48 atoms, the k-mesh and the smearing. Both values are without spin, so that they can be compared. rev-vdW-DF2 found no moment at the saddle, though r²SCAN may have a lower, magnetic state. The minima needn't be the lowest states of the reactants and products, and a star marks what is adsorbed. This tests the programs, and says nothing of the functional's own error.", "bonded": {"before": "Si to 2 Hf; H to 1 Hf (×2); F to 1 Hf", "top": "Si to 2 Hf; H to 1 Hf; F to 1 Hf", "after": "Si to 2 Hf; H to 1 Hf; F to 1 Hf"}, "top_above_the_minimum_before_it_eV": {"our DFT code": 1.83, "VASP": 1.824, "difference": "0.006 eV, 0.3% of their mean size"}, "top_above_the_minimum_after_it_eV": {"our DFT code": 0.115, "VASP": 0.111, "difference": "0.004 eV, 3.5% of their mean size"}, "run_times": ["r²SCAN+rVV10 single point on a slab in our DFT code, with a search for lower electronic states, 3 runs (54 atoms): 143 to 334 s each on 16 vCPUs (AMD EPYC, Intel Xeon)."]}